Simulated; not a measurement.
{"material": "R3m MoS₂(0001) on R-3m CuRhO₂(10-11)", "family": "junctions of semiconductors and insulators", "design": {"substrate": "CuRhO2", "film": "MoS2 R3m", "fit": 1}, "method": "One abrupt interface between two stoichiometric slabs in vacuum, at 0 K, with the film strained to the substrate. Indices are on the axes of each space group's standard setting. Each crystal was relaxed beforehand in r²SCAN+rVV10 in VASP. The learned potential PET-MAD ranked its faces and endings, and with D3 chose the arrangement, and but for magnetic metals and some other magnets set the film's thinning and inner displacements and each slab's far face, which DFT holds as they are. r²SCAN+rVV10 in our DFT code (PAW, 480 eV, dipole correction) relaxed up to 6 Å on each side of the interface, and the same atoms of each slab alone, for up to three pairs of endings. The values are those of the pair with the highest work of separation less the cost of its two cuts, which is the potential's less what the bare slabs gain in DFT. Band edges are those of the unstrained bulk crystals in HSE06, plus any spin–orbit shift from r²SCAN in VASP, lined up by the atoms' potentials in each slab's middle, and followed to the interface along any field there.", "check_against_measurements": {"summary": "The valence offsets were compared with published measurements on 103 pairs, whatever face was measured, and the conduction offsets on 40, many of them derived from measured gaps. They were 0.91 and 0.93 eV off (root mean square). Half of the valence offsets were within 0.38 eV, but 19 missed by over 1 eV, and the worst by 3.9 eV. Sorted afterwards, those with a face that is said to be made neutral by a partly filled plane, or with a warning of a field, did no better than predicting no change, and those with a gap of over 6 eV were about 1.2 eV off. The work and the dipole are unchecked. About a fifth of the library was added after this comparison: most of its magnets, ordered alloys and semimetals, every crystal of over 24 atoms, and those with Pr, Nd or a noble gas.", "properties": {"valence offset": {"bar": "missed, with a mean error in a change of 0.92 eV, against a bar of 0.35 and 1.76 for predicting no change", "least_change_taken_as_resolved": "0.95 eV"}, "conduction offset": {"bar": "missed, with a mean error in a change of 0.70 eV, against a bar of 0.35 and 1.42 for predicting no change", "least_change_taken_as_resolved": "0.95 eV"}}}, "known_limit": "Our DFT code often warns that a k-mesh, which is shifted off Γ, lacks the crystal's symmetry. For 107 bulk crystals with that warning, the HSE06 gaps were within 0.1 eV of VASP's. Its effect on the slabs is untested.", "warnings": ["Nothing tests how far the two crystals would react in time, or whether this interface could be grown. Other faces, endings or oxygen contents can give very different values."], "caution": "Some of these results are doubtful; see the notes after them.", "substrate": {"formula": "CuRhO2", "space_group": "R-3m", "lattice_lengths_A": [3.072, 3.072, 17.074], "face": "(10-11)", "cells_in_the_ending": 2, "outer_planes_before_relaxing": "CuO₂, Rh₂ at 1.3 Å, Cu₂O₂ at 2.5 Å, O₂ at 2.9 Å", "on_the_relaxed_bare_face": "each element's outermost atom lies at a depth of 0.0 Å for O, 0.6 Å for Cu and 1.0 Å for Rh", "hse06_gap_eV": 2.29, "r2scan_rvv10_gap_without_spin_orbit_coupling_eV": 1.0, "spin_orbit_coupling_included": true, "bare_ionisation_energy_eV": 6.58, "bare_electron_affinity_eV": 4.29}, "film": {"formula": "MoS2", "space_group": "R3m", "lattice_lengths_A": [3.178, 3.178, 18.608], "face": "(0001)", "cells_in_the_ending": 1, "outer_planes_before_relaxing": "S, Mo at 1.6 Å", "on_the_relaxed_bare_face": "each element's outermost atom lies at a depth of 0.0 Å for S and 1.5 Å for Mo", "note": "The lattice lengths are the unstrained crystal's, and the bare levels the strained film's.", "hse06_gap_eV": 1.41, "r2scan_rvv10_gap_without_spin_orbit_coupling_eV": 1.02, "spin_orbit_coupling_included": true, "bare_ionisation_energy_eV": 5.75, "bare_electron_affinity_eV": 4.34}, "fit": "4 cells of MoS₂(0001) on 2 of CuRhO₂(10-11), with [1-210] along [1-210], in 35.4 Å² and 120 atoms; the film is strained by +4.7% and −3.3% in the plane and +0.2% along its normal", "values": {"valence_offset_eV": 0.21, "conduction_offset_eV": -0.67, "work_of_separation_J_per_m2": 0.64, "shortest_distance_across_A": 2.4, "interface_dipole_eV": -0.62, "alignment": "straddling (type I), with the lower conduction edge in MoS₂ and the higher valence edge in MoS₂"}, "standard_errors": {}, "definitions": {"valence_offset_eV": "The film's valence edge less the substrate's.", "conduction_offset_eV": "The film's conduction edge less the substrate's.", "work_of_separation_J_per_m2": "The energy to part the interface into two relaxed slabs, with the film still strained.", "shortest_distance_across_A": "The shortest distance between an atom of the substrate and one of the film.", "interface_dipole_eV": "How far joining raises the film's levels against the substrate's, from where a common vacuum level puts them."}, "search": ["the learned potential PET-MAD, with D3's dispersion, relaxed 32 placings, and has a work of separation of 0.62 J/m² for this one", "CuRhO₂(10-11) is made neutral by a partly filled outer plane, and ends, before relaxing and in 2 cells of its face, in CuO₂, Rh₂ at 1.3 Å, Cu₂O₂ at 2.5 Å, O₂ at 2.9 Å", "MoS₂ ends, before relaxing and in one cell of its face, in S, Mo at 1.6 Å"], "other_endings": [], "bonding": "shortest distance across 2.40 Å (S–Rh, the film's atom first); contacts within 1.17 times their covalent radii and 0.7 Å of both atoms' shortest: S–Rh 5.7 per nm² at 2.40–2.41 Å, S–Cu 2.8 per nm² at 2.69 Å", "structure": {"cell_A": [[3.072, 0.0, 0.0], [0.0, 11.52, 0.0], [0.0, 0.0, 60.48]], "symbols": "Cu O O Rh Rh O O Cu Cu O O Rh Rh O O Cu Cu O O Rh Rh O O Cu Cu O O Rh Rh O O Cu Cu O O Rh Rh O O Cu Cu O O Rh Rh O O Cu Cu O O Rh Rh O O Cu Cu O O Rh Rh O O Cu Cu O O Rh Rh O O Cu S Mo S S Mo S S Mo S S Mo S S Mo S S Mo S S Mo S S Mo S S Mo S S Mo S S Mo S S Mo S S Mo S S Mo S S Mo S S Mo S", "substrate_atoms": 72, "positions_from_the_learned_potential_A": [[1.53, 7.82, 7.67], [1.53, 6.02, 7.39], [3.07, 10.49, 7.04], [3.06, 5.2, 8.35], [1.53, 10.17, 8.09], [1.53, 4.28, 9.41], [3.07, 10.05, 9.48], [3.07, 8.24, 9.73], [1.53, 2.53, 9.92], [3.07, 6.39, 9.96], [1.53, 0.75, 10.08], [1.53, 5.55, 10.99], [3.07, 11.36, 10.97], [3.07, 4.7, 12.03], [1.53, 10.45, 12.02], [1.54, 8.66, 12.3], [3.07, 2.88, 12.26], [1.54, 6.85, 12.59], [0.0, 1.09, 12.59], [0.0, 5.98, 13.62], [1.54, 0.22, 13.62], [1.54, 5.11, 14.65], [3.07, 10.87, 14.65], [0.0, 9.06, 14.93], [1.54, 3.3, 14.93], [0.0, 7.26, 15.21], [1.54, 1.5, 15.21], [1.54, 6.39, 16.25], [0.0, 0.63, 16.25], [3.07, 5.52, 17.28], [1.54, 11.28, 17.28], [1.54, 9.47, 17.56], [0.0, 3.71, 17.56], [1.54, 7.67, 17.84], [0.0, 1.91, 17.84], [0.0, 6.8, 18.88], [1.54, 1.04, 18.88], [1.54, 5.93, 19.91], [3.07, 0.17, 19.91], [0.0, 9.88, 20.19], [1.54, 4.12, 20.19], [0.0, 8.08, 20.47], [1.54, 2.32, 20.47], [1.54, 7.21, 21.5], [0.0, 1.45, 21.5], [3.07, 6.34, 22.54], [1.54, 0.58, 22.54], [1.54, 10.29, 22.82], [0.0, 4.53, 22.82], [1.54, 8.49, 23.1], [0.0, 2.72, 23.1], [-0.0, 7.62, 24.13], [1.54, 1.86, 24.13], [1.52, 6.7, 25.08], [0.01, 0.96, 25.13], [3.03, 10.64, 25.41], [1.49, 4.86, 25.3], [2.97, 8.84, 25.81], [1.65, 3.09, 25.79], [1.42, 7.83, 26.78], [0.17, 2.06, 26.83], [2.94, 6.77, 27.54], [1.72, 1.03, 27.57], [0.81, 10.23, 29.1], [2.82, 4.86, 27.3], [1.3, 8.54, 28.74], [0.37, 2.78, 28.83], [2.83, 7.33, 29.46], [1.9, 1.52, 29.48], [1.3, 6.11, 29.79], [0.37, 0.31, 29.78], [0.98, 4.43, 29.26], [2.36, 1.85, 53.44], [2.36, 3.76, 51.89], [2.36, 1.86, 50.34], [0.84, 0.82, 47.31], [0.83, 2.72, 45.76], [0.83, 0.82, 44.21], [0.84, 2.74, 41.1], [2.37, 1.76, 39.55], [0.83, 2.74, 38.0], [2.34, 1.71, 34.99], [2.34, 3.62, 33.47], [2.3, 1.76, 31.88], [0.83, 4.73, 53.44], [0.83, 6.64, 51.89], [0.83, 4.74, 50.34], [2.37, 3.7, 47.31], [2.37, 5.6, 45.76], [2.37, 3.7, 44.21], [2.37, 5.62, 41.1], [0.83, 4.64, 39.55], [2.37, 5.62, 38.0], [0.82, 4.63, 35.0], [0.89, 6.52, 33.41], [0.8, 4.57, 31.94], [2.36, 7.61, 53.44], [2.36, 9.52, 51.89], [2.36, 7.62, 50.34], [0.84, 6.58, 47.31], [0.83, 8.48, 45.76], [0.83, 6.59, 44.21], [0.84, 8.5, 41.1], [2.37, 7.52, 39.55], [0.83, 8.51, 38.0], [2.42, 7.48, 34.97], [2.43, 9.39, 33.47], [2.47, 7.54, 31.87], [0.83, 10.49, 53.44], [0.83, 0.88, 51.89], [0.83, 10.5, 50.34], [2.37, 9.46, 47.31], [2.37, 11.36, 45.76], [2.37, 9.47, 44.21], [2.37, 11.38, 41.1], [0.83, 10.4, 39.55], [2.37, 11.39, 38.0], [0.87, 10.38, 35.01], [0.81, 0.75, 33.43], [0.89, 10.34, 31.94]], "relaxed_positions_A": [[1.53, 7.82, 7.67], [1.53, 6.02, 7.39], [3.07, 10.49, 7.04], [3.06, 5.2, 8.35], [1.53, 10.17, 8.09], [1.53, 4.28, 9.41], [3.07, 10.05, 9.48], [3.07, 8.24, 9.73], [1.53, 2.53, 9.92], [3.07, 6.39, 9.96], [1.53, 0.75, 10.08], [1.53, 5.55, 10.99], [3.07, 11.36, 10.97], [3.07, 4.7, 12.03], [1.53, 10.45, 12.02], [1.54, 8.66, 12.3], [3.07, 2.88, 12.26], [1.54, 6.85, 12.59], [0.0, 1.09, 12.59], [0.0, 5.98, 13.62], [1.54, 0.22, 13.62], [1.54, 5.11, 14.65], [3.07, 10.87, 14.65], [0.0, 9.06, 14.93], [1.54, 3.3, 14.93], [0.0, 7.26, 15.21], [1.54, 1.5, 15.21], [1.54, 6.39, 16.25], [0.0, 0.63, 16.25], [3.07, 5.52, 17.28], [1.54, 11.28, 17.28], [1.54, 9.47, 17.56], [0.0, 3.71, 17.56], [1.54, 7.67, 17.84], [0.0, 1.91, 17.84], [0.0, 6.8, 18.88], [1.54, 1.04, 18.88], [1.54, 5.93, 19.91], [3.07, 0.17, 19.91], [0.0, 9.88, 20.19], [1.54, 4.12, 20.19], [0.0, 8.08, 20.47], [1.54, 2.32, 20.47], [1.54, 7.21, 21.5], [0.0, 1.45, 21.5], [3.07, 6.34, 22.54], [1.54, 0.58, 22.54], [1.54, 10.29, 22.82], [0.0, 4.53, 22.82], [1.54, 8.49, 23.1], [0.0, 2.72, 23.1], [0.0, 7.62, 24.13], [1.54, 1.86, 24.13], [1.52, 6.69, 25.07], [0.01, 0.94, 25.12], [3.03, 10.63, 25.41], [1.49, 4.84, 25.28], [2.97, 8.83, 25.82], [1.67, 3.07, 25.8], [1.41, 7.8, 26.78], [0.18, 2.03, 26.83], [2.93, 6.74, 27.54], [1.74, 1.0, 27.58], [0.81, 10.25, 29.07], [2.8, 4.83, 27.28], [1.28, 8.55, 28.72], [0.39, 2.8, 28.78], [2.81, 7.33, 29.45], [1.93, 1.53, 29.48], [1.28, 6.13, 29.81], [0.4, 0.32, 29.8], [1.0, 4.44, 29.23], [2.37, 1.92, 53.48], [2.37, 3.83, 51.93], [2.37, 1.93, 50.38], [0.85, 0.89, 47.35], [0.85, 2.8, 45.8], [0.84, 0.9, 44.25], [0.85, 2.81, 41.13], [2.38, 1.84, 39.58], [0.84, 2.82, 38.03], [2.32, 1.73, 34.95], [2.34, 3.65, 33.46], [2.27, 1.79, 31.84], [0.84, 4.8, 53.48], [0.84, 6.71, 51.93], [0.84, 4.81, 50.38], [2.38, 3.77, 47.35], [2.38, 5.68, 45.8], [2.38, 3.78, 44.25], [2.38, 5.69, 41.13], [0.85, 4.72, 39.58], [2.38, 5.7, 38.03], [0.82, 4.66, 34.98], [0.91, 6.53, 33.37], [0.8, 4.58, 31.91], [2.37, 7.68, 53.48], [2.37, 9.59, 51.93], [2.37, 7.69, 50.38], [0.85, 6.65, 47.35], [0.85, 8.56, 45.8], [0.84, 6.66, 44.25], [0.85, 8.57, 41.13], [2.38, 7.6, 39.58], [0.84, 8.58, 38.03], [2.45, 7.49, 34.93], [2.43, 9.42, 33.45], [2.5, 7.58, 31.83], [0.84, 10.56, 53.48], [0.84, 0.95, 51.93], [0.84, 10.57, 50.38], [2.38, 9.53, 47.35], [2.38, 11.44, 45.8], [2.38, 9.54, 44.25], [2.38, 11.45, 41.13], [0.85, 10.48, 39.58], [2.38, 11.46, 38.03], [0.88, 10.41, 34.99], [0.79, 0.76, 33.39], [0.89, 10.36, 31.9]], "largest_force_eV_per_A": 0.043}, "notes_on_the_results": {"warnings": ["The slab of CuRhO₂ carries a field, by which its levels are put 0.17 eV lower at the interface than in its middle. The values are less sure for that.", "Alone, the slab of CuRhO₂ has states deep in its gap, as a face that isn't fully reconstructed does. Its bare levels, the dipole and the work may therefore be far from a real surface's, and so may the line-up where the crystals hardly bond.", "The joined cell has next to no gap in r²SCAN, so the offsets depend on how the states there are filled.", "The joined cell has rearranged, moving an atom of Cu in CuRhO₂ by 2.0 Å, and another search could end elsewhere."]}, "run_times": ["structure search with the learned potential PET-MAD and D3 (120 atoms): 325 s on 16 vCPUs (AMD EPYC).", "r²SCAN+rVV10 potentials and edges of a bulk crystal in our DFT code, 2 runs (3 to 4 atoms): 7 to 9 s each on 16 vCPUs (AMD EPYC).", "HSE06 band edges of a bulk crystal in our DFT code, 2 runs (3 to 4 atoms): 7 to 17 s each on 16 vCPUs (AMD EPYC).", "r²SCAN+rVV10 relaxation of a slab in our DFT code, 3 runs (48 to 120 atoms): 49 to 427 s each on 16 vCPUs (Intel Xeon).", "r²SCAN+rVV10 single point of a slab in our DFT code, 3 runs (48 to 120 atoms): 36 to 182 s each on 16 vCPUs (Intel Xeon)."]}